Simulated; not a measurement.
{"formula": "HfZr12Bi3", "space_group": "Pmmm", "property": "Bader charges", "method": {"name": "r²SCAN, with Bader's analysis of the density", "program": "our DFT code", "known_error": "In our tests on over 100 crystals, our DFT code's and VASP's mean charges of an element differed by 0.01 e in the median, and by about 0.3 e at most, in perchlorates, where our DFT code's match a calculation with all the electrons."}, "notes": ["Sites are numbered by element in the order of the structure's list, and are given only where an element's atoms differ by 0.05 e or more.", "A Bader charge is not an oxidation state: in a salt it's usually smaller, and in an alloy it also counts how the atoms share the space.", "Our own script averages the atoms' charges, and gives any maximum of the density on a bond between two like atoms of a non-metal or metalloid to those atoms.", "Electrons between the atoms, as in an electride, count as an atom's unless the density has a maximum there.", "The values leave out spin–orbit coupling."], "structure": {"cell": {"a": 5.676, "b": 5.709, "c": 11.397}, "sites": [["Hf", "1a", 0, 0, 0], ["Zr", "2k", 0.2428, 0.5, 0], ["Zr", "2l", 0.25, 0.5, 0.5], ["Zr", "2s", 0.5, 0, 0.1261], ["Zr", "2s", 0.5, 0, 0.3784], ["Zr", "4u", 0, 0.2459, 0.2471], ["Bi", "1c", 0, 0, 0.5], ["Bi", "2t", 0.5, 0.5, 0.2517]], "relaxed_in": "r²SCAN", "starting_structure": "a guess, made by putting other elements into another crystal's structure, and relaxing or resizing it with learned potentials"}, "values": {"mean_charges_e": {"Hf": -0.42, "Zr": 0.42, "Bi": -1.53}, "charges_of_unlike_sites_e": {"Zr1": 0.29, "Zr2": 0.52, "Zr3": 0.41, "Zr4": 0.43, "Zr5": 0.42}, "mean_basin_volumes_Å3": {"Hf": 25.3, "Zr": 20.7, "Bi": 31.9}}, "ground_state": {"method": "r²SCAN", "program": "our DFT code", "energy_above_hull_meV_per_atom": 41, "magnetic_order": "none"}, "run_times": {"this_property": ["Our DFT code, r²SCAN single point with Bader charges (16 atoms, 216 k-points): 38 s on 16 vCPUs (Intel Xeon)."]}}